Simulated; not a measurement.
{"material": "P-3m1 Pr₂O₂Se(0001) on R3m MoS₂(0001)", "family": "junctions of semiconductors and insulators", "design": {"substrate": "MoS2 R3m", "film": "Pr2O2Se", "fit": 1}, "method": "One abrupt interface between two stoichiometric slabs in vacuum, at 0 K, with the film strained to the substrate. Indices are on the axes of each space group's standard setting. Each crystal was relaxed beforehand in r²SCAN+rVV10 in VASP. The learned potential PET-MAD ranked its faces and endings, and with D3 chose the arrangement, and but for magnetic metals and some other magnets set the film's thinning and inner displacements and each slab's far face, which DFT holds as they are. r²SCAN+rVV10 in our DFT code (PAW, 480 eV, dipole correction) relaxed up to 6 Å on each side of the interface, and the same atoms of each slab alone, for up to three pairs of endings. The values are those of the pair with the highest work of separation less the cost of its two cuts, which is the potential's less what the bare slabs gain in DFT. Band edges are those of the unstrained bulk crystals in HSE06, plus any spin–orbit shift from r²SCAN in VASP, lined up by the atoms' potentials in each slab's middle, and followed to the interface along any field there.", "check_against_measurements": {"summary": "The valence offsets were compared with published measurements on 103 pairs, whatever face was measured, and the conduction offsets on 40, many of them derived from measured gaps. They were 0.91 and 0.93 eV off (root mean square). Half of the valence offsets were within 0.38 eV, but 19 missed by over 1 eV, and the worst by 3.9 eV. Sorted afterwards, those with a face that is said to be made neutral by a partly filled plane, or with a warning of a field, did no better than predicting no change, and those with a gap of over 6 eV were about 1.2 eV off. The work and the dipole are unchecked. About a fifth of the library was added after this comparison: most of its magnets, ordered alloys and semimetals, every crystal of over 24 atoms, and those with Pr, Nd or a noble gas.", "properties": {"valence offset": {"bar": "missed, with a mean error in a change of 0.92 eV, against a bar of 0.35 and 1.76 for predicting no change", "least_change_taken_as_resolved": "0.95 eV"}, "conduction offset": {"bar": "missed, with a mean error in a change of 0.70 eV, against a bar of 0.35 and 1.42 for predicting no change", "least_change_taken_as_resolved": "0.95 eV"}}}, "known_limit": "Our DFT code often warns that a k-mesh, which is shifted off Γ, lacks the crystal's symmetry. For 107 bulk crystals with that warning, the HSE06 gaps were within 0.1 eV of VASP's. Its effect on the slabs is untested.", "warnings": ["The 4f electrons of Pr are held in the core, as for a trivalent atom, by pslibrary's PAW files with an added f projector that was set by agreement with VASP.", "In real Pr₂O₂Se, 4f levels can lie inside this gap, which may then be narrower, and neither code has them.", "Nothing tests how far the two crystals would react in time, or whether this interface could be grown. Other faces, endings or oxygen contents can give very different values."], "substrate": {"formula": "MoS2", "space_group": "R3m", "lattice_lengths_A": [3.178, 3.178, 18.608], "face": "(0001)", "cells_in_the_ending": 1, "outer_planes_before_relaxing": "S, Mo at 1.6 Å", "on_the_relaxed_bare_face": "each element's outermost atom lies at a depth of 0.0 Å for S and 1.6 Å for Mo", "hse06_gap_eV": 1.41, "r2scan_rvv10_gap_without_spin_orbit_coupling_eV": 1.02, "spin_orbit_coupling_included": true, "bare_ionisation_energy_eV": 5.74, "bare_electron_affinity_eV": 4.33}, "film": {"formula": "Pr2O2Se", "space_group": "P-3m1", "lattice_lengths_A": [4.028, 4.028, 7.082], "face": "(0001)", "cells_in_the_ending": 1, "outer_planes_before_relaxing": "O, Pr at 0.6 Å, Se at 2.7 Å", "on_the_relaxed_bare_face": "each element's outermost atom lies at a depth of 0.0 Å for O, 0.5 Å for Pr and 2.5 Å for Se", "note": "The lattice lengths are the unstrained crystal's, and the bare levels the strained film's.", "hse06_gap_eV": 3.0, "r2scan_rvv10_gap_without_spin_orbit_coupling_eV": 2.47, "spin_orbit_coupling_included": true, "bare_ionisation_energy_eV": 4.79, "bare_electron_affinity_eV": 1.79}, "fit": "4 cells of Pr₂O₂Se(0001) on 7 of MoS₂(0001), with [1-210] along [41-50], in 61.2 Å² and 144 atoms; the film is strained by +4.3% and +4.3% in the plane and −3.7% along its normal", "values": {"valence_offset_eV": 0.67, "conduction_offset_eV": 2.26, "work_of_separation_J_per_m2": 0.43, "shortest_distance_across_A": 2.92, "interface_dipole_eV": -0.28, "alignment": "staggered (type II), with the lower conduction edge in MoS₂ and the higher valence edge in Pr₂O₂Se"}, "standard_errors": {}, "definitions": {"valence_offset_eV": "The film's valence edge less the substrate's.", "conduction_offset_eV": "The film's conduction edge less the substrate's.", "work_of_separation_J_per_m2": "The energy to part the interface into two relaxed slabs, with the film still strained.", "shortest_distance_across_A": "The shortest distance between an atom of the substrate and one of the film.", "interface_dipole_eV": "How far joining raises the film's levels against the substrate's, from where a common vacuum level puts them."}, "search": ["the learned potential PET-MAD, with D3's dispersion, relaxed 32 placings, and has a work of separation of 0.66 J/m² for this one", "MoS₂ ends, before relaxing and in one cell of its face, in S, Mo at 1.6 Å", "Pr₂O₂Se ends, before relaxing and in one cell of its face, in O, Pr at 0.6 Å, Se at 2.7 Å", "the potential has no spin, and was given La in place of Pr"], "other_endings": [], "bonding": "shortest distance across 2.92 Å (O–S, the film's atom first); contacts within 1.17 times their covalent radii and 0.7 Å of both atoms' shortest: Pr–S 8.2 per nm² at 3.22–3.60 Å", "structure": {"cell_A": [[-1.589, 8.256, 0.0], [-6.355, -5.504, 0.0], [0.0, 0.0, 57.6]], "symbols": "S Mo S S Mo S S Mo S S Mo S S Mo S S Mo S S Mo S S Mo S S Mo S S Mo S S Mo S S Mo S S Mo S S Mo S S Mo S S Mo S S Mo S S Mo S S Mo S S Mo S S Mo S S Mo S S Mo S S Mo S S Mo S S Mo S S Mo S S Mo S O Pr Se Pr O O Pr Se Pr O O Pr Se Pr O O Pr Se Pr O O Pr Se Pr O O Pr Se Pr O O Pr Se Pr O O Pr Se Pr O O Pr Se Pr O O Pr Se Pr O O Pr Se Pr O O Pr Se Pr O", "substrate_atoms": 84, "positions_from_the_learned_potential_A": [[-3.18, -1.83, 7.2], [-3.18, 0.01, 8.76], [-3.18, -1.82, 10.31], [-4.77, -2.75, 13.34], [-4.77, -0.92, 14.9], [-4.77, -2.75, 16.45], [-4.77, -0.92, 19.55], [-3.18, -1.83, 21.1], [-4.77, -0.92, 22.66], [-3.18, -1.85, 25.67], [-3.17, -0.02, 27.23], [-3.19, -1.85, 28.78], [-4.77, 0.93, 7.2], [-4.77, 2.76, 8.76], [-4.77, 0.93, 10.31], [-6.36, 0.0, 13.34], [-6.36, 1.83, 14.9], [-6.36, 0.0, 16.45], [-6.36, 1.83, 19.55], [-4.77, 0.92, 21.1], [-6.36, 1.83, 22.66], [-4.77, 0.9, 25.68], [-4.76, 2.74, 27.22], [-4.77, 0.9, 28.77], [-1.59, 0.93, 7.2], [-1.59, 2.76, 8.76], [-1.59, 0.93, 10.31], [-3.18, 0.0, 13.34], [-3.18, 1.83, 14.9], [-3.18, 0.0, 16.45], [-3.18, 1.83, 19.55], [-1.59, 0.92, 21.1], [-3.18, 1.83, 22.66], [-1.59, 0.89, 25.66], [-1.59, 2.73, 27.21], [-1.57, 0.89, 28.76], [-3.18, 3.68, 7.2], [-3.18, 5.51, 8.76], [-3.18, 3.68, 10.31], [-4.77, 2.75, 13.34], [-4.77, 4.59, 14.9], [-4.77, 2.75, 16.45], [-4.77, 4.59, 19.55], [-3.18, 3.67, 21.1], [-4.77, 4.59, 22.66], [-3.18, 3.65, 25.67], [-3.18, 5.49, 27.23], [-3.17, 3.65, 28.78], [-6.36, 3.68, 7.2], [-4.77, -2.74, 8.76], [-6.36, 3.68, 10.31], [-0.0, 0.0, 13.34], [-6.36, -3.67, 14.9], [-7.94, 2.75, 16.45], [-6.36, -3.67, 19.55], [-6.36, 3.67, 21.1], [-6.36, -3.67, 22.66], [-6.35, 3.66, 25.66], [-4.77, -2.76, 27.21], [-6.35, 3.67, 28.76], [-6.36, -1.83, 7.2], [-6.36, 0.01, 8.76], [-6.36, -1.82, 10.31], [-1.59, 2.75, 13.34], [-1.59, 4.59, 14.9], [-1.59, 2.75, 16.45], [-1.59, 4.59, 19.55], [-6.36, -1.83, 21.1], [-1.59, 4.59, 22.66], [-6.36, -1.85, 25.66], [-6.36, -0.02, 27.22], [-6.38, -1.86, 28.76], [-1.59, 6.43, 7.2], [-0.0, 0.01, 8.76], [-1.59, 6.43, 10.31], [-3.18, 5.5, 13.34], [-1.59, -0.92, 14.9], [-3.18, 5.5, 16.45], [-1.59, -0.92, 19.55], [-1.59, 6.42, 21.1], [-1.59, -0.92, 22.66], [-1.59, 6.4, 25.67], [-7.94, 2.74, 27.21], [-1.59, 6.41, 28.78], [-4.8, 0.87, 50.4], [-2.42, 1.32, 49.89], [-3.21, -0.96, 47.87], [-4.8, 0.87, 45.84], [-2.42, 1.33, 45.26], [-4.8, 0.87, 43.53], [-2.42, 1.33, 42.94], [-3.21, -0.96, 40.98], [-4.8, 0.87, 39.02], [-2.42, 1.33, 38.44], [-4.8, 0.87, 36.71], [-2.42, 1.33, 36.07], [-3.18, -0.95, 34.13], [-4.81, 0.88, 32.04], [-2.55, 1.51, 31.62], [-0.83, -0.51, 50.4], [-6.39, 2.7, 49.89], [-7.19, 0.41, 47.87], [-0.83, -0.51, 45.84], [-6.39, 2.7, 45.26], [-0.83, -0.51, 43.53], [-6.39, 2.71, 42.94], [-7.18, 0.41, 40.98], [-0.83, -0.51, 39.02], [-6.39, 2.7, 38.44], [-0.83, -0.51, 36.71], [-6.4, 2.7, 36.07], [-7.2, 0.38, 34.13], [-0.75, -0.58, 32.0], [-6.5, 2.52, 31.62], [-4.01, -3.26, 50.4], [-3.21, 5.45, 49.89], [-4.01, 3.16, 47.87], [-4.01, -3.26, 45.84], [-3.21, 5.46, 45.26], [-4.01, -3.26, 43.53], [-3.21, 5.46, 42.94], [-4.0, 3.16, 40.98], [-4.01, -3.26, 39.02], [-3.21, 5.46, 38.44], [-4.01, -3.26, 36.71], [-3.22, 5.46, 36.07], [-4.03, 3.19, 34.13], [-3.99, -3.14, 32.0], [-3.21, 5.45, 31.63], [-1.62, 3.62, 50.4], [-5.6, -1.43, 49.89], [-6.39, -3.71, 47.87], [-1.62, 3.62, 45.84], [-5.59, -1.42, 45.26], [-1.62, 3.62, 43.53], [-5.59, -1.42, 42.94], [-6.39, -3.72, 40.98], [-1.62, 3.62, 39.02], [-5.59, -1.42, 38.44], [-1.62, 3.62, 36.71], [-5.59, -1.43, 36.07], [-6.39, -3.71, 34.07], [-1.75, 3.59, 32.0], [-5.36, -1.4, 31.62]], "relaxed_positions_A": [[-3.18, -1.83, 7.2], [-3.18, 0.01, 8.76], [-3.18, -1.82, 10.31], [-4.77, -2.75, 13.34], [-4.77, -0.92, 14.9], [-4.77, -2.75, 16.45], [-4.77, -0.92, 19.55], [-3.18, -1.83, 21.1], [-4.77, -0.92, 22.66], [-3.18, -1.83, 25.73], [-3.18, -0.01, 27.29], [-3.19, -1.84, 28.85], [-4.77, 0.93, 7.2], [-4.77, 2.76, 8.76], [-4.77, 0.93, 10.31], [-6.36, 0.0, 13.34], [-6.36, 1.83, 14.9], [-6.36, 0.0, 16.45], [-6.36, 1.83, 19.55], [-4.77, 0.92, 21.1], [-6.36, 1.83, 22.66], [-4.77, 0.92, 25.75], [-4.77, 2.76, 27.29], [-4.77, 0.91, 28.85], [-1.59, 0.93, 7.2], [-1.59, 2.76, 8.76], [-1.59, 0.93, 10.31], [-3.18, 0.0, 13.34], [-3.18, 1.83, 14.9], [-3.18, 0.0, 16.45], [-3.18, 1.83, 19.55], [-1.59, 0.92, 21.1], [-3.18, 1.83, 22.66], [-1.6, 0.9, 25.72], [-1.6, 2.74, 27.27], [-1.57, 0.91, 28.83], [-3.18, 3.68, 7.2], [-3.18, 5.51, 8.76], [-3.18, 3.68, 10.31], [-4.77, 2.75, 13.34], [-4.77, 4.59, 14.9], [-4.77, 2.75, 16.45], [-4.77, 4.59, 19.55], [-3.18, 3.67, 21.1], [-4.77, 4.59, 22.66], [-3.19, 3.67, 25.73], [-3.18, 5.5, 27.29], [-3.17, 3.67, 28.85], [-6.36, 3.68, 7.2], [-4.77, -2.74, 8.76], [-6.36, 3.68, 10.31], [0.0, 0.0, 13.34], [-6.36, -3.67, 14.9], [-7.94, 2.75, 16.45], [-6.36, -3.67, 19.55], [-6.36, 3.67, 21.1], [-6.36, -3.67, 22.66], [-6.35, 3.67, 25.72], [-4.78, -2.75, 27.27], [-6.36, 3.69, 28.83], [-6.36, -1.83, 7.2], [-6.36, 0.01, 8.76], [-6.36, -1.82, 10.31], [-1.59, 2.75, 13.34], [-1.59, 4.59, 14.9], [-1.59, 2.75, 16.45], [-1.59, 4.59, 19.55], [-6.36, -1.83, 21.1], [-1.59, 4.59, 22.66], [-6.37, -1.83, 25.72], [-6.37, -0.01, 27.29], [-6.38, -1.85, 28.83], [-1.59, 6.43, 7.2], [-0.0, 0.01, 8.76], [-1.59, 6.43, 10.31], [-3.18, 5.5, 13.34], [-1.59, -0.92, 14.9], [-3.18, 5.5, 16.45], [-1.59, -0.92, 19.55], [-1.59, 6.42, 21.1], [-1.59, -0.92, 22.66], [-1.59, 6.41, 25.73], [-7.94, 2.75, 27.27], [-1.6, 6.43, 28.85], [-4.8, 0.88, 50.29], [-2.42, 1.34, 49.78], [-3.21, -0.95, 47.76], [-4.8, 0.88, 45.73], [-2.42, 1.34, 45.15], [-4.8, 0.88, 43.42], [-2.42, 1.34, 42.84], [-3.21, -0.95, 40.88], [-4.8, 0.88, 38.91], [-2.42, 1.34, 38.33], [-4.8, 0.88, 36.6], [-2.42, 1.34, 36.02], [-3.21, -0.95, 34.05], [-4.8, 0.88, 32.07], [-2.45, 1.39, 31.59], [-0.83, -0.5, 50.29], [-6.39, 2.71, 49.78], [-7.19, 0.43, 47.76], [-0.83, -0.49, 45.73], [-6.39, 2.72, 45.15], [-0.83, -0.49, 43.42], [-6.39, 2.72, 42.84], [-7.18, 0.43, 40.88], [-0.83, -0.49, 38.91], [-6.39, 2.72, 38.33], [-0.83, -0.49, 36.6], [-6.39, 2.72, 36.02], [-7.19, 0.42, 34.05], [-0.8, -0.52, 32.07], [-6.42, 2.67, 31.59], [-4.01, -3.25, 50.29], [-3.21, 5.47, 49.78], [-4.01, 3.18, 47.76], [-4.01, -3.24, 45.73], [-3.21, 5.47, 45.15], [-4.01, -3.24, 43.42], [-3.21, 5.47, 42.84], [-4.0, 3.18, 40.88], [-4.01, -3.24, 38.91], [-3.21, 5.47, 38.33], [-4.01, -3.24, 36.6], [-3.21, 5.47, 36.02], [-4.01, 3.18, 34.05], [-4.0, -3.21, 32.07], [-3.21, 5.47, 31.6], [-1.62, 3.63, 50.29], [-5.6, -1.41, 49.78], [-6.39, -3.7, 47.76], [-1.62, 3.64, 45.73], [-5.6, -1.41, 45.15], [-1.62, 3.64, 43.42], [-5.6, -1.41, 42.84], [-6.39, -3.7, 40.88], [-1.62, 3.64, 38.91], [-5.6, -1.41, 38.33], [-1.62, 3.64, 36.6], [-5.59, -1.41, 36.02], [-6.39, -3.7, 34.04], [-1.66, 3.62, 32.07], [-5.54, -1.41, 31.59]], "largest_force_eV_per_A": 0.058}, "notes_on_the_results": {"warnings": ["In the slab of Pr₂O₂Se, the elements' potentials have shifted from the bulk's by amounts that differ by 0.29 eV, and their mean places its edges."]}, "run_times": ["structure search with the learned potential PET-MAD and D3 (144 atoms): 187 s on 16 vCPUs (AMD EPYC).", "r²SCAN+rVV10 potentials and edges of a bulk crystal in our DFT code, 2 runs (3 to 5 atoms): 7 to 9 s each on 16 vCPUs (AMD EPYC).", "HSE06 band edges of a bulk crystal in our DFT code (3 atoms): 17 s on 16 vCPUs (AMD EPYC).", "HSE06 band edges of a bulk crystal in our DFT code (5 atoms): 22 s on 16 vCPUs (AMD EPYC).", "r²SCAN+rVV10 relaxation of a slab in our DFT code, 3 runs (60 to 144 atoms): 34 to 1,567 s each on 16 vCPUs (AMD EPYC, Intel Xeon).", "r²SCAN+rVV10 single point of a slab in our DFT code, 3 runs (60 to 144 atoms): 48 to 378 s each on 16 vCPUs (AMD EPYC, Intel Xeon)."]}